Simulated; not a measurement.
{"material": "P6₃mc GaN(10-10) on Fm-3m ZrO₂(111)", "family": "junctions of semiconductors and insulators", "design": {"substrate": "ZrO2 Fm-3m", "film": "GaN", "fit": 1}, "method": "One abrupt interface between two stoichiometric slabs in vacuum, at 0 K, with the film strained to the substrate. Indices are on the axes of each space group's standard setting. Each crystal was relaxed beforehand in r²SCAN+rVV10 in VASP. The learned potential PET-MAD ranked its faces and endings, and with D3 chose the arrangement, and but for magnetic metals and some other magnets set the film's thinning and inner displacements and each slab's far face, which DFT holds as they are. r²SCAN+rVV10 in our DFT code (PAW, 480 eV, dipole correction) relaxed up to 6 Å on each side of the interface, and the same atoms of each slab alone, for up to three pairs of endings. The values are those of the pair with the highest work of separation less the cost of its two cuts, which is the potential's less what the bare slabs gain in DFT. Band edges are those of the unstrained bulk crystals in HSE06, plus any spin–orbit shift from r²SCAN in VASP, lined up by the atoms' potentials in each slab's middle, and followed to the interface along any field there.", "check_against_measurements": {"summary": "The valence offsets were compared with published measurements on 103 pairs, whatever face was measured, and the conduction offsets on 40, many of them derived from measured gaps. They were 0.91 and 0.93 eV off (root mean square). Half of the valence offsets were within 0.38 eV, but 19 missed by over 1 eV, and the worst by 3.9 eV. Sorted afterwards, those with a face that is said to be made neutral by a partly filled plane, or with a warning of a field, did no better than predicting no change, and those with a gap of over 6 eV were about 1.2 eV off. The work and the dipole are unchecked. About a fifth of the library was added after this comparison: most of its magnets, ordered alloys and semimetals, every crystal of over 24 atoms, and those with Pr, Nd or a noble gas.", "properties": {"valence offset": {"bar": "missed, with a mean error in a change of 0.92 eV, against a bar of 0.35 and 1.76 for predicting no change", "least_change_taken_as_resolved": "0.95 eV"}, "conduction offset": {"bar": "missed, with a mean error in a change of 0.70 eV, against a bar of 0.35 and 1.42 for predicting no change", "least_change_taken_as_resolved": "0.95 eV"}}}, "known_limit": "Our DFT code often warns that a k-mesh, which is shifted off Γ, lacks the crystal's symmetry. For 107 bulk crystals with that warning, the HSE06 gaps were within 0.1 eV of VASP's. Its effect on the slabs is untested.", "warnings": ["Nothing tests how far the two crystals would react in time, or whether this interface could be grown. Other faces, endings or oxygen contents can give very different values."], "substrate": {"formula": "ZrO2", "space_group": "Fm-3m", "lattice_lengths_A": [5.081, 5.081, 5.081], "face": "(111)", "cells_in_the_ending": 1, "outer_planes_before_relaxing": "O, Zr at 0.7 Å, O at 1.5 Å, O at 2.9 Å", "on_the_relaxed_bare_face": "each element's outermost atom lies at a depth of 0.0 Å for O and 0.8 Å for Zr", "hse06_gap_eV": 5.0, "r2scan_rvv10_gap_without_spin_orbit_coupling_eV": 3.89, "spin_orbit_coupling_included": true, "bare_ionisation_energy_eV": 7.88, "bare_electron_affinity_eV": 2.89}, "film": {"formula": "GaN", "space_group": "P6_3mc", "lattice_lengths_A": [3.182, 3.182, 5.183], "face": "(10-10)", "cells_in_the_ending": 1, "outer_planes_before_relaxing": "GaN, GaN at 0.9 Å, GaN at 2.8 Å", "on_the_relaxed_bare_face": "each element's outermost atom lies at a depth of 0.0 Å for N and 0.2 Å for Ga", "note": "The lattice lengths are the unstrained crystal's, and the bare levels the strained film's.", "hse06_gap_eV": 3.2, "r2scan_rvv10_gap_without_spin_orbit_coupling_eV": 2.32, "spin_orbit_coupling_included": true, "bare_ionisation_energy_eV": 6.61, "bare_electron_affinity_eV": 3.41}, "fit": "2 cells of GaN(10-10) on 3 of ZrO₂(111), with [1-213] along [1-21], in 33.5 Å² and 119 atoms; the film is strained by +4.0% and −2.2% in the plane and −0.1% along its normal", "values": {"valence_offset_eV": 1.54, "conduction_offset_eV": -0.26, "work_of_separation_J_per_m2": 1.59, "shortest_distance_across_A": 1.93, "interface_dipole_eV": 0.27, "alignment": "straddling (type I), with the lower conduction edge in GaN and the higher valence edge in GaN"}, "standard_errors": {}, "definitions": {"valence_offset_eV": "The film's valence edge less the substrate's.", "conduction_offset_eV": "The film's conduction edge less the substrate's.", "work_of_separation_J_per_m2": "The energy to part the interface into two relaxed slabs, with the film still strained.", "shortest_distance_across_A": "The shortest distance between an atom of the substrate and one of the film.", "interface_dipole_eV": "How far joining raises the film's levels against the substrate's, from where a common vacuum level puts them."}, "search": ["the learned potential PET-MAD, with D3's dispersion, relaxed 32 placings, and has a work of separation of 1.57 J/m² for this one", "ZrO₂ ends, before relaxing and in one cell of its face, in O, Zr at 0.7 Å, O at 1.5 Å, O at 2.9 Å", "GaN ends, before relaxing and in one cell of its face, in GaN, GaN at 0.9 Å, GaN at 2.8 Å"], "other_endings": [], "bonding": "shortest distance across 1.93 Å (Ga–O, the film's atom first); contacts within 1.17 times their covalent radii and 0.7 Å of both atoms' shortest: Ga–O 6.0 per nm² at 1.93–1.96 Å, N–Zr 3.0 per nm² at 2.10 Å", "structure": {"cell_A": [[0.0, 6.223, 0.0], [-5.389, -3.111, 0.0], [0.0, 0.0, 51.84]], "symbols": "O Zr O O Zr O O Zr O O Zr O O Zr O O Zr O O Zr O O Zr O O Zr O O Zr O O Zr O O Zr O O Zr O O Zr O O Zr O O Zr O O Zr O O Zr O O Zr O O Zr O O Zr O Ga N Ga N Ga N Ga N Ga N Ga N Ga N Ga N Ga N Ga N Ga N Ga N Ga N Ga N Ga N Ga N Ga N Ga N Ga N Ga N Ga N Ga N Ga N Ga N Ga N Ga N Ga N Ga N", "substrate_atoms": 63, "positions_from_the_learned_potential_A": [[-3.59, 2.07, 6.5], [-3.59, -0.01, 7.3], [-1.79, 1.04, 8.04], [-3.59, -0.0, 9.44], [-1.8, 1.03, 10.19], [-3.59, 2.07, 10.92], [-1.8, 1.04, 12.39], [-3.59, 2.07, 13.12], [-3.59, 0.0, 13.86], [-3.59, 2.07, 15.32], [-3.59, -0.0, 16.06], [-1.8, 1.04, 16.79], [-3.59, -0.0, 18.26], [-1.8, 1.04, 18.99], [-3.59, 2.07, 19.72], [-1.75, 1.1, 21.25], [-3.63, 2.04, 22.0], [-3.56, 0.02, 22.68], [-3.5, 2.55, 24.12], [-3.48, -0.15, 25.91], [-1.99, 1.58, 26.13], [-5.39, -1.04, 6.5], [-0.0, 6.21, 7.3], [-3.59, 4.15, 8.04], [-5.39, 3.11, 9.44], [-3.6, -2.08, 10.19], [-5.39, -1.04, 10.92], [-3.59, -2.07, 12.39], [-5.39, -1.04, 13.12], [-0.0, 0.0, 13.86], [-5.39, -1.04, 15.32], [-0.0, 0.0, 16.06], [-3.59, -2.07, 16.79], [-0.0, 0.0, 18.26], [-3.59, -2.07, 18.99], [-5.39, -1.04, 19.72], [-3.7, -2.13, 21.26], [-5.36, -0.9, 21.9], [-0.19, 5.76, 22.83], [-0.24, 1.73, 23.99], [-5.35, 2.96, 24.87], [-4.31, -2.06, 26.3], [-1.79, 5.19, 6.5], [-1.8, 3.1, 7.3], [-5.39, 1.04, 8.04], [-1.8, 3.11, 9.44], [-0.0, 4.15, 10.19], [-1.8, 5.18, 10.92], [-0.0, 4.15, 12.39], [-1.8, 5.19, 13.12], [-1.8, 3.11, 13.86], [-1.8, 5.19, 15.32], [-1.8, 3.11, 16.06], [-0.0, 4.15, 16.79], [-1.8, 3.11, 18.26], [0.0, 4.15, 18.99], [-1.8, 5.19, 19.72], [-5.31, 1.01, 21.1], [-1.91, -0.98, 21.84], [-1.68, 3.31, 22.67], [-1.94, -1.04, 24.88], [-1.59, 3.06, 24.75], [-5.11, 0.85, 25.38], [-4.97, 0.23, 45.08], [-0.48, 1.79, 45.34], [-2.18, 1.96, 44.54], [-3.17, 0.24, 44.47], [-0.85, 4.26, 42.57], [-1.84, 2.55, 42.63], [-3.53, 2.73, 41.71], [-4.53, 1.0, 41.7], [-4.89, 0.38, 39.87], [-0.49, 1.77, 39.88], [-2.19, 1.94, 38.95], [-3.19, 0.22, 38.94], [-0.84, 4.27, 37.12], [-1.84, 2.55, 37.13], [-3.54, 2.72, 36.19], [-4.54, 0.99, 36.19], [-4.89, 0.38, 34.36], [-0.49, 1.77, 34.37], [-2.19, 1.94, 33.44], [-3.19, 0.22, 33.43], [-0.84, 4.28, 31.61], [-1.83, 2.55, 31.63], [-3.53, 2.7, 30.7], [-4.54, 0.99, 30.7], [-4.95, 0.45, 28.85], [-0.49, 1.8, 28.88], [-2.2, 1.82, 28.02], [-3.25, 0.16, 27.98], [-2.27, 4.9, 45.08], [-3.17, 3.34, 45.34], [-4.87, -2.71, 44.54], [-0.48, 4.9, 44.47], [-3.55, -0.41, 42.57], [-4.53, -2.12, 42.63], [-0.83, 1.18, 41.71], [-1.84, -0.56, 41.7], [-2.19, -1.17, 39.87], [-3.19, 3.33, 39.88], [-4.89, -2.73, 38.95], [-0.49, 4.88, 38.94], [-3.54, -0.39, 37.12], [-4.53, -2.12, 37.13], [-0.84, 1.16, 36.19], [-1.84, -0.56, 36.19], [-2.19, -1.17, 34.36], [-3.19, 3.33, 34.37], [-4.89, -2.73, 33.44], [-0.49, 4.88, 33.43], [-3.54, -0.39, 31.61], [-4.53, -2.12, 31.62], [-0.84, 1.16, 30.71], [-1.85, -0.56, 30.7], [-2.14, -1.19, 28.85], [-3.12, 3.3, 28.87], [-4.85, -2.73, 28.06], [-0.47, 5.0, 27.99]], "relaxed_positions_A": [[-3.59, 2.07, 6.5], [-3.59, -0.01, 7.3], [-1.79, 1.04, 8.04], [-3.59, -0.0, 9.44], [-1.8, 1.03, 10.19], [-3.59, 2.07, 10.92], [-1.8, 1.04, 12.39], [-3.59, 2.07, 13.12], [-3.59, 0.0, 13.86], [-3.59, 2.07, 15.32], [-3.59, 0.0, 16.06], [-1.8, 1.04, 16.79], [-3.59, 0.0, 18.26], [-1.8, 1.04, 18.99], [-3.59, 2.07, 19.72], [-1.74, 1.09, 21.24], [-3.63, 2.04, 22.02], [-3.56, 0.02, 22.69], [-3.49, 2.56, 24.11], [-3.47, -0.15, 25.92], [-2.0, 1.59, 26.13], [-5.39, -1.04, 6.5], [-0.0, 6.21, 7.3], [-3.59, 4.15, 8.04], [-5.39, 3.11, 9.44], [-3.6, -2.08, 10.19], [-5.39, -1.04, 10.92], [-3.59, -2.07, 12.39], [-5.39, -1.04, 13.12], [0.0, 0.0, 13.86], [-5.39, -1.04, 15.32], [0.0, 0.0, 16.06], [-3.59, -2.07, 16.79], [0.0, 0.0, 18.26], [-3.59, -2.07, 18.99], [-5.39, -1.04, 19.72], [-3.69, -2.13, 21.26], [-5.36, -0.91, 21.91], [-0.18, 5.76, 22.83], [-0.25, 1.72, 23.98], [-5.34, 2.95, 24.88], [-4.32, -2.06, 26.3], [-1.79, 5.19, 6.5], [-1.8, 3.1, 7.3], [-5.39, 1.04, 8.04], [-1.8, 3.11, 9.44], [-0.0, 4.15, 10.19], [-1.8, 5.18, 10.92], [0.0, 4.15, 12.39], [-1.8, 5.19, 13.12], [-1.8, 3.11, 13.86], [-1.8, 5.19, 15.32], [-1.8, 3.11, 16.06], [0.0, 4.15, 16.79], [-1.8, 3.11, 18.26], [0.0, 4.15, 18.99], [-1.8, 5.19, 19.72], [-5.31, 1.01, 21.09], [-1.91, -0.97, 21.85], [-1.67, 3.31, 22.67], [-1.93, -1.03, 24.89], [-1.57, 3.06, 24.76], [-5.09, 0.84, 25.35], [-4.97, 0.23, 45.08], [-0.48, 1.79, 45.34], [-2.18, 1.96, 44.55], [-3.17, 0.24, 44.48], [-0.85, 4.26, 42.58], [-1.84, 2.55, 42.63], [-3.53, 2.74, 41.72], [-4.53, 1.0, 41.7], [-4.89, 0.39, 39.88], [-0.49, 1.77, 39.88], [-2.19, 1.94, 38.95], [-3.19, 0.22, 38.94], [-0.84, 4.28, 37.12], [-1.84, 2.55, 37.13], [-3.54, 2.72, 36.2], [-4.54, 1.0, 36.19], [-4.89, 0.39, 34.37], [-0.49, 1.77, 34.38], [-2.19, 1.94, 33.44], [-3.19, 0.22, 33.44], [-0.84, 4.29, 31.62], [-1.83, 2.55, 31.63], [-3.53, 2.71, 30.7], [-4.54, 1.0, 30.69], [-4.96, 0.45, 28.84], [-0.49, 1.8, 28.88], [-2.21, 1.82, 28.03], [-3.26, 0.16, 27.98], [-2.27, 4.9, 45.08], [-3.17, 3.35, 45.34], [-4.87, -2.7, 44.55], [-0.48, 4.91, 44.48], [-3.55, -0.41, 42.58], [-4.53, -2.12, 42.63], [-0.83, 1.18, 41.72], [-1.83, -0.55, 41.7], [-2.19, -1.17, 39.88], [-3.19, 3.33, 39.88], [-4.89, -2.72, 38.95], [-0.49, 4.89, 38.94], [-3.54, -0.39, 37.12], [-4.53, -2.12, 37.13], [-0.84, 1.16, 36.2], [-1.84, -0.56, 36.19], [-2.19, -1.17, 34.37], [-3.19, 3.33, 34.38], [-4.89, -2.72, 33.44], [-0.49, 4.89, 33.44], [-3.55, -0.39, 31.61], [-4.53, -2.12, 31.62], [-0.85, 1.16, 30.71], [-1.85, -0.55, 30.7], [-2.14, -1.18, 28.85], [-3.12, 3.3, 28.86], [-4.86, -2.73, 28.06], [-0.48, 4.99, 27.95]], "largest_force_eV_per_A": 0.057}, "run_times": ["structure search with the learned potential PET-MAD and D3 (119 atoms): 221 s on 16 vCPUs (AMD EPYC).", "r²SCAN+rVV10 potentials and edges of a bulk crystal in our DFT code, 2 runs (3 to 4 atoms): 3 to 6 s each on 16 vCPUs (AMD EPYC, Intel Xeon).", "HSE06 band edges of a bulk crystal in our DFT code, 2 runs (3 to 4 atoms): 7 to 9 s each on 16 vCPUs (Intel Xeon).", "r²SCAN+rVV10 relaxation of a slab in our DFT code, 3 runs (56 to 119 atoms): 44 to 608 s each on 16 vCPUs (AMD EPYC, Intel Xeon).", "r²SCAN+rVV10 single point of a slab in our DFT code, 3 runs (56 to 119 atoms): 49 to 84 s each on 16 vCPUs (AMD EPYC, Intel Xeon)."]}